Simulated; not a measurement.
{"material": "P4/mcc TaTe₄(100) on P2₁/c Ba₃As₁₄(001)", "family": "metals on semiconductors and insulators", "design": {"substrate": "Ba3As14", "film": "TaTe4", "fit": 1}, "method": "One abrupt interface between two stoichiometric slabs in vacuum, at 0 K, with the film strained to the substrate. Indices are on the axes of each space group's standard setting. Each crystal was relaxed beforehand in r²SCAN+rVV10 in VASP. The learned potential PET-MAD ranked its faces and endings, and with D3 chose the arrangement, and but for magnetic metals and some other magnets set the film's thinning and inner displacements and each slab's far face, which DFT holds as they are. r²SCAN+rVV10 in our DFT code (PAW, 480 eV, dipole correction) relaxed up to 6 Å on each side of the interface, and the same atoms of each slab alone, for up to three pairs of endings. The values are those of the pair with the highest work of separation less the cost of its two cuts, which is the potential's less what the bare slabs gain in DFT. Band edges are those of the unstrained bulk crystals in HSE06, plus any spin–orbit shift from r²SCAN in VASP, lined up by the atoms' potentials in each slab's middle, and followed to the interface along any field there.", "check_against_measurements": {"summary": "The barriers were compared with published measurements on 249 pairs, whatever face was measured and with a pair's two barriers related by its measured gap, and were 0.45 eV off for electrons and 0.53 for holes (root mean square), with the largest misses on wide gaps. Their differences between two substrates under one metal beat predicting none, though for electrons only narrowly without the gaps of over 5 eV, but those between two metals on one substrate didn't: they were 0.44 eV off against 0.38, though 70% of those measured at 0.2 eV or more had the right sign. The works were compared with those of 62 pairs, mostly from liquid drops on ceramics or glass and then raised by 28% (the median by which the solid metals' calculated surface energies exceed their liquids' measured surface tensions), and were 0.76 J/m² too high on average, most of all on nitrides, SiC and diamond, and their differences were worse than predicting none (1.04 against 0.54 J/m²). The dipole is unchecked. Where two metals' barriers were calculated to differ by 0.65 eV or more, the measured difference was typically a third of that, so a ranking of metals is the calculation's, and may not hold in real contacts. The 25 electron barriers that were calculated at 0.6 eV or less, with 1.5 eV or more for holes, were 0.5 eV too low on average. About a fifth of the library was added after this comparison: most of its magnets, ordered alloys and semimetals, every crystal of over 24 atoms, and those with Pr, Nd or a noble gas. Eleven electron barriers with those metals, seven of them Cr's, were then 0.77 eV off, or 0.43 without Cr on BN, which was 2.2 eV too low. Three more were stopped unfinished.", "properties": {"electron barrier": {"bar": "missed, with an error in a change of substrate of 0.63 eV, against a bar of 0.40 and 1.31 for predicting no change", "least_change_taken_as_resolved": "0.65 eV"}, "hole barrier": {"bar": "missed, with an error in a change of substrate of 0.80 eV, against a bar of 0.40 and 1.71 for predicting no change", "least_change_taken_as_resolved": "0.8 eV"}}, "failed": {"a barrier's change between two metals on one substrate": "an error of 0.44 eV, against a bar of 0.40 and 0.38 for predicting no change", "work of separation": "an error in a change of 1.04 J/m², against a bar of 0.45 and 0.54 for predicting no change"}}, "known_limit": "Against measurements of liquid metals on crystals with a gap, this method's works of separation did worse than predicting no change. They are those of ideal, clean faces, and can be many times the measured ones, above all on diamond, SiC and nitrides.", "warnings": ["Only those faces of Ba₃As₁₄ that have small cells were tried, so it may have one of lower energy.", "Nothing tests how far the two crystals would react in time, or whether this interface could be grown. Other faces, endings or oxygen contents can give very different values."], "caution": "Some of these results are doubtful; see the notes after them.", "substrate": {"formula": "Ba3As14", "space_group": "P2_1/c", "lattice_lengths_A": [6.878, 13.681, 12.175], "face": "(001)", "cells_in_the_ending": 1, "outer_planes_before_relaxing": "As₂, As₂ at 0.5 Å, As at 1.5 Å, BaAs at 2.4 Å (the cut goes through a plane of BaAs₃, and leaves it partly filled, with As₂)", "on_the_relaxed_bare_face": "each element's outermost atom lies at a depth of 0.0 Å for As and 2.5 Å for Ba", "hse06_gap_eV": 1.76, "r2scan_rvv10_gap_without_spin_orbit_coupling_eV": 1.4, "spin_orbit_coupling_included": true, "bare_ionisation_energy_eV": 6.02, "bare_electron_affinity_eV": 4.26}, "film": {"formula": "TaTe4", "space_group": "P4/mcc", "lattice_lengths_A": [6.552, 6.552, 6.866], "face": "(100)", "cells_in_the_ending": 1, "outer_planes_before_relaxing": "Te₂, Te₂ at 1.2 Å, Ta₂ at 2.1 Å", "on_the_relaxed_bare_face": "each element's outermost atom lies at a depth of 0.0 Å for Te and 2.2 Å for Ta", "note": "The lattice lengths are the unstrained crystal's, and the bare levels the strained film's.", "bare_work_function_eV": 4.59}, "fit": "2 cells of TaTe₄(100) on 1 of Ba₃As₁₄(001), with [001] along [100], in 94.1 Å² and 125 atoms; the film is strained by +4.4% and +0.2% in the plane and −0.9% along its normal", "values": {"electron_barrier_eV": 0.18, "hole_barrier_eV": 1.58, "work_of_separation_J_per_m2": 0.27, "shortest_distance_across_A": 2.83, "interface_dipole_eV": 0.16}, "standard_errors": {"electron_barrier_eV": 0.2, "hole_barrier_eV": 0.2, "interface_dipole_eV": 0.2}, "definitions": {"electron_barrier_eV": "The substrate's conduction edge less the Fermi level.", "hole_barrier_eV": "The Fermi level less the substrate's valence edge.", "work_of_separation_J_per_m2": "The energy to part the interface into two relaxed slabs, with the film still strained.", "shortest_distance_across_A": "The shortest distance between an atom of the substrate and one of the film.", "interface_dipole_eV": "How far joining raises the film's levels against the substrate's, from where a common vacuum level puts them.", "standard_errors": "Rough allowances for tied endings, a field in a slab, charge in r²SCAN's bands or a semimetal's gap on the k-mesh. They aren't statistical, and leave out the method's own error."}, "search": ["the learned potential PET-MAD, with D3's dispersion, relaxed 32 placings, and has a work of separation of 0.26 J/m² for this one", "Ba₃As₁₄ ends, before relaxing and in one cell of its face, in As₂, As₂ at 0.5 Å, As at 1.5 Å, BaAs at 2.4 Å (the cut goes through a plane of BaAs₃, and leaves it partly filled, with As₂)", "TaTe₄ ends, before relaxing and in one cell of its face, in Te₂, Te₂ at 1.2 Å, Ta₂ at 2.1 Å"], "other_endings": [], "bonding": "shortest distance across 2.83 Å (Te–As, the film's atom first); contacts within 1.17 times their covalent radii and 0.7 Å of both atoms' shortest: Te–As 1.1 per nm² at 2.83 Å", "structure": {"cell_A": [[6.878, 0.0, 0.0], [0.0, 13.681, 0.0], [0.0, 0.0, 53.76]], "symbols": "As As As As As Ba As As Ba As As Ba As As As As As As As As As As Ba As As Ba As As Ba As As As As As As As As As As Ba As As Ba As As Ba As As As As As As As As As As Ba As As Ba As As Ba As As As As As As As As As As Ba As As Ba As As Ba As As As As As Te Te Te Te Ta Ta Te Te Te Te Te Te Te Te Ta Ta Te Te Te Te Te Te Te Te Ta Ta Te Te Te Te Te Te Te Te Ta Ta Te Te Te Te", "substrate_atoms": 85, "positions_from_the_learned_potential_A": [[4.5, 4.13, 6.98], [2.94, 2.39, 6.73], [6.38, 0.87, 7.34], [4.13, 0.27, 7.06], [6.06, 3.02, 8.43], [2.2, 4.53, 9.3], [2.97, 1.21, 9.02], [4.57, 2.4, 10.3], [0.15, 0.08, 10.47], [2.19, 11.07, 10.77], [3.77, 12.56, 11.75], [4.75, 9.08, 12.09], [0.85, 3.05, 11.88], [6.14, 4.86, 11.91], [2.92, 6.11, 12.27], [0.65, 6.89, 12.35], [0.81, 10.69, 12.73], [2.56, 3.9, 13.34], [2.63, 0.05, 13.67], [0.4, 12.86, 13.77], [4.06, 11.73, 14.15], [2.52, 9.88, 14.22], [5.49, 2.14, 14.26], [6.44, 5.76, 14.26], [1.14, 4.29, 15.28], [3.39, 6.84, 15.54], [5.64, 9.39, 15.8], [0.34, 7.92, 16.82], [1.29, 11.55, 16.83], [4.27, 3.81, 16.86], [2.72, 1.95, 16.94], [6.39, 0.82, 17.31], [4.15, 13.63, 17.41], [4.25, 9.83, 17.76], [5.99, 2.99, 18.36], [6.09, 6.79, 18.7], [3.85, 7.66, 18.81], [0.64, 8.79, 19.18], [5.97, 10.65, 19.26], [2.07, 4.7, 19.29], [3.02, 1.08, 19.3], [4.59, 2.55, 20.32], [6.85, 0.0, 20.58], [2.22, 11.13, 20.84], [3.8, 12.6, 21.85], [4.74, 8.98, 21.86], [0.84, 3.04, 21.9], [6.18, 4.89, 21.97], [2.96, 6.02, 22.34], [0.73, 6.89, 22.45], [0.82, 10.69, 22.79], [2.57, 3.85, 23.39], [2.67, 0.05, 23.74], [0.43, 12.86, 23.84], [4.09, 11.73, 24.21], [2.55, 9.88, 24.29], [5.53, 2.14, 24.32], [6.47, 5.76, 24.33], [1.17, 4.29, 25.35], [3.42, 6.84, 25.61], [5.68, 9.39, 25.87], [0.37, 7.92, 26.89], [1.32, 11.55, 26.89], [4.3, 3.81, 26.93], [2.75, 1.95, 27.0], [6.42, 0.82, 27.38], [4.15, 13.68, 27.61], [4.24, 9.8, 27.81], [6.03, 3.01, 28.4], [6.14, 6.8, 28.79], [3.87, 7.59, 28.88], [0.66, 8.82, 29.24], [5.98, 10.67, 29.25], [2.06, 4.63, 29.05], [3.05, 1.23, 29.47], [4.68, 2.71, 30.4], [6.75, 13.67, 30.66], [2.18, 11.18, 30.77], [3.78, 12.61, 31.81], [4.69, 9.17, 31.77], [0.76, 10.77, 32.75], [2.73, 13.64, 33.81], [0.45, 12.91, 33.83], [4.11, 11.62, 34.11], [2.5, 9.77, 34.12], [2.05, 9.18, 47.02], [5.49, 3.51, 47.03], [2.05, 5.04, 45.92], [5.49, 7.67, 45.93], [0.33, 2.93, 44.82], [3.77, 2.93, 44.83], [2.05, 7.57, 44.0], [5.49, 5.12, 44.0], [2.05, 3.96, 42.74], [5.48, 8.73, 42.74], [2.06, 8.75, 40.73], [5.5, 3.94, 40.68], [2.06, 5.24, 39.44], [5.5, 7.48, 39.46], [0.3, 3.05, 38.51], [3.82, 3.05, 38.51], [2.07, 7.55, 37.6], [5.5, 5.18, 37.45], [2.06, 3.61, 36.29], [5.51, 9.15, 36.39], [2.05, 2.34, 47.02], [5.49, 10.35, 47.03], [2.05, 11.88, 45.92], [5.49, 0.83, 45.93], [0.33, 9.77, 44.82], [3.77, 9.77, 44.83], [2.05, 0.73, 44.0], [5.49, 11.96, 44.0], [2.05, 10.8, 42.74], [5.48, 1.89, 42.74], [2.06, 2.05, 40.58], [5.5, 10.71, 40.69], [2.06, 11.92, 39.36], [5.5, 0.81, 39.34], [0.33, 9.69, 38.62], [3.8, 9.7, 38.61], [2.06, 1.05, 37.35], [5.51, 11.85, 37.57], [2.06, 10.86, 36.64], [5.5, 2.45, 36.3]], "relaxed_positions_A": [[4.5, 4.13, 6.98], [2.94, 2.39, 6.73], [6.38, 0.87, 7.34], [4.13, 0.27, 7.06], [6.06, 3.02, 8.43], [2.2, 4.53, 9.3], [2.97, 1.21, 9.02], [4.57, 2.4, 10.3], [0.15, 0.08, 10.47], [2.19, 11.07, 10.77], [3.77, 12.56, 11.75], [4.75, 9.08, 12.09], [0.85, 3.05, 11.88], [6.14, 4.86, 11.91], [2.92, 6.11, 12.27], [0.65, 6.89, 12.35], [0.81, 10.69, 12.73], [2.56, 3.9, 13.34], [2.63, 0.05, 13.67], [0.4, 12.86, 13.77], [4.06, 11.73, 14.15], [2.52, 9.88, 14.22], [5.49, 2.14, 14.26], [6.44, 5.76, 14.26], [1.14, 4.29, 15.28], [3.39, 6.84, 15.54], [5.64, 9.39, 15.8], [0.34, 7.92, 16.82], [1.29, 11.55, 16.83], [4.27, 3.81, 16.86], [2.72, 1.95, 16.94], [6.39, 0.82, 17.31], [4.15, 13.63, 17.41], [4.25, 9.83, 17.76], [5.99, 2.99, 18.36], [6.09, 6.79, 18.7], [3.85, 7.66, 18.81], [0.64, 8.79, 19.18], [5.97, 10.65, 19.26], [2.07, 4.7, 19.29], [3.02, 1.08, 19.3], [4.59, 2.55, 20.32], [6.85, 0.0, 20.58], [2.22, 11.13, 20.84], [3.8, 12.6, 21.85], [4.74, 8.98, 21.86], [0.84, 3.04, 21.9], [6.18, 4.89, 21.97], [2.96, 6.02, 22.34], [0.73, 6.89, 22.45], [0.82, 10.69, 22.79], [2.57, 3.85, 23.39], [2.67, 0.05, 23.74], [0.43, 12.86, 23.84], [4.09, 11.73, 24.21], [2.55, 9.88, 24.29], [5.53, 2.14, 24.32], [6.47, 5.76, 24.33], [1.17, 4.29, 25.35], [3.42, 6.84, 25.61], [5.68, 9.39, 25.87], [0.37, 7.92, 26.89], [1.32, 11.55, 26.89], [4.3, 3.81, 26.93], [2.75, 1.95, 27.0], [6.42, 0.82, 27.38], [4.17, 13.68, 27.6], [4.25, 9.78, 27.82], [6.04, 3.0, 28.38], [6.14, 6.8, 28.78], [3.87, 7.58, 28.88], [0.67, 8.83, 29.23], [5.98, 10.67, 29.25], [2.07, 4.64, 29.08], [3.09, 1.21, 29.47], [4.71, 2.7, 30.39], [6.81, 13.65, 30.74], [2.18, 11.14, 30.76], [3.75, 12.63, 31.79], [4.75, 9.15, 31.83], [0.76, 10.75, 32.76], [2.7, 13.65, 33.78], [0.44, 12.86, 33.88], [4.11, 11.61, 34.08], [2.51, 9.75, 34.11], [2.05, 9.2, 47.08], [5.49, 3.53, 47.09], [2.04, 5.05, 45.98], [5.48, 7.69, 45.99], [0.33, 2.95, 44.89], [3.77, 2.95, 44.89], [2.05, 7.59, 44.06], [5.49, 5.14, 44.06], [2.04, 3.97, 42.8], [5.48, 8.75, 42.8], [2.04, 8.79, 40.68], [5.49, 3.92, 40.64], [2.05, 5.17, 39.41], [5.47, 7.51, 39.43], [0.3, 3.02, 38.48], [3.8, 3.02, 38.48], [2.04, 7.6, 37.59], [5.49, 5.15, 37.46], [2.05, 3.59, 36.28], [5.48, 9.14, 36.34], [2.05, 2.36, 47.08], [5.49, 10.37, 47.09], [2.04, 11.9, 45.98], [5.48, 0.85, 45.99], [0.33, 9.79, 44.89], [3.77, 9.79, 44.89], [2.05, 0.75, 44.06], [5.49, 11.98, 44.06], [2.04, 10.82, 42.8], [5.48, 1.91, 42.8], [2.05, 2.05, 40.6], [5.47, 10.7, 40.66], [2.03, 11.96, 39.38], [5.49, 0.81, 39.37], [0.28, 9.73, 38.58], [3.78, 9.74, 38.57], [2.05, 0.99, 37.4], [5.48, 11.92, 37.59], [2.03, 10.88, 36.65], [5.49, 2.38, 36.27]], "largest_force_eV_per_A": 0.058}, "notes_on_the_results": {"warnings": ["Alone, the slab of Ba₃As₁₄ has states deep in its gap, as a face that isn't fully reconstructed does. Its bare levels, the dipole and the work may therefore be far from a real surface's, and so may the line-up where the crystals hardly bond.", "The Fermi level has reached r²SCAN's own conduction band, whose carriers hold it back, so the barriers are less sure. The edges are read just behind the relaxed atoms."]}, "run_times": ["structure search with the learned potential PET-MAD and D3 (125 atoms): 353 s on 16 vCPUs (AMD EPYC).", "r²SCAN+rVV10 potentials and edges of a bulk crystal in our DFT code (34 atoms): 16 s on 16 vCPUs (AMD EPYC).", "HSE06 band edges of a bulk crystal in our DFT code (34 atoms): 66 s on 60 vCPUs (Intel Xeon).", "r²SCAN+rVV10 relaxation of a slab in our DFT code, 3 runs (40 to 125 atoms): 39 to 776 s each on 16 vCPUs (AMD EPYC, Intel Xeon).", "r²SCAN+rVV10 single point of a slab in our DFT code, 3 runs (40 to 125 atoms): 27 to 363 s each on 16 vCPUs (AMD EPYC, Intel Xeon)."]}